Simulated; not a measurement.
{"series": "Paramagnetic interstitials in bixbyite In₂O₃, at the charge 0", "what_changes": "what is there (a small v is a vacancy)", "about": "These values are gathered from the members' own records, and the series may have further members that aren't given here. A pair of members is compared in the methods that have both. The methods disagree on it if two put it in opposite orders, each by more than any stated margin, and it's otherwise too close to tell if one is within that margin. Signs are counted likewise. A percentage is null where the mean size is within the margin. Agreement between methods doesn't show that they're right.", "quantities": [{"quantity": "the principal hyperfine coupling of ¹¹⁵In, for the shell and along the axis where it's largest in HSE06, in MHz", "methods_and_checks": ["These are calculated by DFT in VASP, in HSE06, a dielectric-dependent PBE0, r²SCAN and PBEsol, all at HSE06's static structure, with no spin–orbit coupling. Even in the hybrids, a small isotropic part can be off by tens of per cent or more for that reason, as each record's tests on radicals show. Each cell has one k-point. For the same spin density a coupling goes as 1/S. Against measured couplings, HSE06's median error in size was 7% for nuclei other than transition-metal guests' own, which passed our check, and 39% for those, which missed it: d³ and d⁵ ions were too small, and the d⁷ and d⁸ ions of Co, Ni and Cu too large."], "members": [{"member": "F_i, S = 1/2", "HSE06": -119.0, "DD-PBE0": -117.0, "r²SCAN": -127.0, "PBEsol": -122.0}, {"member": "N_i, S = 1/2", "HSE06": 237.0, "DD-PBE0": 240.0, "r²SCAN": 248.0, "PBEsol": 360.0}], "agreement": {"margin": 1.0, "all methods": {"on_each_member's_sign": {"agree": 2, "disagree": 0}, "on_each_pair's_order": {"agree": 1, "disagree": 0}}, "DD-PBE0 against HSE06": {"on_each_member's_sign": {"agree": 2, "disagree": 0}, "on_each_pair's_order": {"agree": 1, "disagree": 0}, "mean_difference": 2.5, "mean_absolute_difference_as_percent_of_the_mean_size": 1.4, "mean_absolute_difference_in_changes_between_members_as_percent_of_their_mean_size": 0.3}, "r²SCAN against HSE06": {"on_each_member's_sign": {"agree": 2, "disagree": 0}, "on_each_pair's_order": {"agree": 1, "disagree": 0}, "mean_difference": 1.5, "mean_absolute_difference_as_percent_of_the_mean_size": 5.3, "mean_absolute_difference_in_changes_between_members_as_percent_of_their_mean_size": 5.3}, "PBEsol against HSE06": {"on_each_member's_sign": {"agree": 2, "disagree": 0}, "on_each_pair's_order": {"agree": 1, "disagree": 0}, "mean_difference": 60.0, "mean_absolute_difference_as_percent_of_the_mean_size": 35.4, "mean_absolute_difference_in_changes_between_members_as_percent_of_their_mean_size": 35.4}}}, {"quantity": "the principal hyperfine coupling of ¹⁷O, for the shell and along the axis where it's largest in HSE06, in MHz", "methods_and_checks": ["These are calculated by DFT in VASP, in HSE06, a dielectric-dependent PBE0, r²SCAN and PBEsol, all at HSE06's static structure, with no spin–orbit coupling. Even in the hybrids, a small isotropic part can be off by tens of per cent or more for that reason, as each record's tests on radicals show. Each cell has one k-point. For the same spin density a coupling goes as 1/S. Against measured couplings, HSE06's median error in size was 7% for nuclei other than transition-metal guests' own, which passed our check, and 39% for those, which missed it: d³ and d⁵ ions were too small, and the d⁷ and d⁸ ions of Co, Ni and Cu too large."], "members": [{"member": "F_i, S = 1/2", "HSE06": -310.0, "DD-PBE0": -307.0, "r²SCAN": -342.0, "PBEsol": -229.0}, {"member": "N_i, S = 1/2", "HSE06": -159.0, "DD-PBE0": -157.0, "r²SCAN": -171.0, "PBEsol": -133.0}], "agreement": {"margin": 1.0, "all methods": {"on_each_member's_sign": {"agree": 2, "disagree": 0}, "on_each_pair's_order": {"agree": 1, "disagree": 0}}, "DD-PBE0 against HSE06": {"on_each_member's_sign": {"agree": 2, "disagree": 0}, "on_each_pair's_order": {"agree": 1, "disagree": 0}, "mean_difference": 2.5, "mean_absolute_difference_as_percent_of_the_mean_size": 1.1, "mean_absolute_difference_in_changes_between_members_as_percent_of_their_mean_size": 0.7}, "r²SCAN against HSE06": {"on_each_member's_sign": {"agree": 2, "disagree": 0}, "on_each_pair's_order": {"agree": 1, "disagree": 0}, "mean_difference": -22.0, "mean_absolute_difference_as_percent_of_the_mean_size": 9.4, "mean_absolute_difference_in_changes_between_members_as_percent_of_their_mean_size": 13.2}, "PBEsol against HSE06": {"on_each_member's_sign": {"agree": 2, "disagree": 0}, "on_each_pair's_order": {"agree": 1, "disagree": 0}, "mean_difference": 53.5, "mean_absolute_difference_as_percent_of_the_mean_size": 22.8, "mean_absolute_difference_in_changes_between_members_as_percent_of_their_mean_size": 36.4}}}]}